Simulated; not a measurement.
{"film": "amorphous In₂O₃", "defect": "an added H₂ molecule", "series": "H₂ molecules in amorphous In₂O₃, from site to site", "method": "Plane-wave PAW DFT in our DFT code, at the one k-point (¼, ¼, ¼) and at the film's own fixed lattice. r²SCAN found the structures, with the middle of a smooth cutoff at 330 eV in the searches and then at 540 eV. HSE06, DD-PBE0 and HISS are single points at those structures, at 510 eV. DD-PBE0 has 1/ε∞ = 0.243 of exact exchange, by the film's calculated ε∞, and HISS is a double range-separated hybrid. An even number of electrons was relaxed without spin, and then tested for a lower magnetic state in r²SCAN, but in the hybrids only at saddles with a narrow gap. \"HSE06, relaxed\" is no single point, but has each structure converged again in HSE06. At each charge DFT relaxed starting structures about the site, and for a full shell that stayed there a learned potential proposed more. The lowest form at the site was taken, which needn't be the lowest in the cell. Where hops were searched, it then settled, step by step, into any lower minimum that it reaches with its electrons kept, either over less than 0.2 eV or, if that minimum is no hop away, by a way no higher than its lowest hop. Values are for the settled form unless they say otherwise. Only intact H₂ was searched, and a split pair may lie lower. Its turning is treated as a harmonic vibration, which is crude in a wide void. A hop moves an O or H by over 1.5 Å to another site, or changes what an H is bonded to. It keeps any trapped electrons at every minimum and saddle on its way, and in r²SCAN has a barrier back of at least 0.15 eV. Its barrier is r²SCAN's highest saddle over the start, with no zero-point energy or correction for images. Where it has several, those within 0.1 eV of that one were tested too, and some lower ones, as where its prefactor is large. Its rate adds the waiting time over any of them that lengthens the wait by a quarter or more in some method. An untested one may still be the slowest. A rate is along that one way, and counts no time in any minimum but the start. A hop's end may fall further. A single hop may be undone, so these aren't the activation energies of diffusion. Climbing-image nudged elastic bands (NEBs) ran towards the likeliest neighbouring minima. A saddle was sought at each hump, and any that converged was relaxed down both sides, until saddles, or NEBs with no hump, joined the two ends, or a few rounds had run. The lowest hops found are given, with each sort of end in turn. Rates are from harmonic transition-state theory with quantum modes and no thermal expansion, times Skodje and Truhlar's tunnelling factor for a parabolic barrier. A prefactor is one saddle's rate divided by exp(−barrier/kT), so it includes the zero-point energy, which the barrier leaves out. Every method's rate has r²SCAN's prefactor, in which any other mode within 15 cm⁻¹ of zero counts as 15. The modes are the whole cell's, at the lower cutoff. Structures and charges are r²SCAN's. In, Ga and Zn count as bonded to O within 2.65, 2.35 and 2.5 Å, and to H within 2.45, 2.2 and 2.25. A bond to O is broken or made if it passes that by 0.15 Å on both sides. Coordinates are in Å from the O, the vacant site, the H or the middle of two H.", "film's_making": "The film is modelled by 7 cubic, periodic and stoichiometric cells of 180 atoms, with no surface and no hydrogen of their own. A learned potential cooled each from a melt, at 30 K/ps from 1,900 to 700 K, at no pressure. Most compositions were cooled more slowly, but those like this one then tend to crystallise. 5 more of this film's cells were dropped for beginning to crystallise. r²SCAN relaxed the cells to zero pressure, though a cube keeps a shear stress of about 1 GPa, and aged them: it put a vacancy (neutral, and +2) or a proton at each O, or a hydride beside each metal atom, relaxed, undid that and relaxed again, and kept any form that was over 0.04 eV lower with no O–O or metal–metal bond. A wider search can still find lower ones. A sputtered or ALD film isn't made so, and its structure may differ.", "known_errors": "At 34 sites r²SCAN's search was repeated with twice the effort and another seed. Of their 50 lowest barriers, 37 stayed within 0.05 eV. The rest moved by a median of 24%, and three several-fold, mostly as the defect began in another form. At the full cutoff and with opposite finite differences, 12 hops' r²SCAN prefactors moved by 0.08 of a decade (root mean square; 20%), but the harmonic approximation itself wasn't tested. Converged again in cells eight times as large, in r²SCAN at the lower cutoff, 61 barriers moved by 0.10 eV (root mean square; 12% of their mean), and most where the defect rearranges the film widely. Nine more had saddles whose filled level lay over r²SCAN's conduction edge or within 0.3 eV of it, and at least four of those ionised. Even with their electrons kept at the defect, the nine fell by 25% on average (17% in HSE06 at those structures), and two by over 75%. At the same structures, 31 r²SCAN barriers differed in VASP by 0.05 eV (root mean square; 6%). Against the RPA at the same structures, 36 barriers of defects with H were on average 12% lower in r²SCAN, and 7 to 8% in HSE06 and DD-PBE0, while HISS's scattered by 12%. For 24 of bare vacancies, the root mean square difference was 5% in HSE06 and DD-PBE0, 10% in r²SCAN and 14% in HISS.", "lab_check": "We found no measured barrier or rate that is known to be this defect's, so these values are unchecked. Models of films' anneals and transistors' drift that were built on like calculations have missed their tests against measurements.", "cell": {"atoms": "In72 O108", "side_Å": 13.43, "film's_density_g/cm³": 6.77}, "site": "cell 5, site 140, an O that was chosen beside its cell's widest void", "charges": [{"charge": "0", "start": {"hydrogen_is": "H₂", "hydrogen": [{"nearest_O_Å": 2.227, "other_H_Å": 0.751, "Bader_charge_e": -0.04}, {"nearest_O_Å": 2.212, "other_H_Å": 0.751, "Bader_charge_e": 0.01}]}, "search": "33 relaxations at neighbouring places, 26 NEBs and 28 saddles", "hops": [{"hop": "from H₂ to one H on metal and a hydroxyl", "saddles_on_the_way": 2, "H_moves_Å": [0.99, 2.83], "film's_change": {"furthest_move": "O by 0.80 Å", "move_over_0.5_Å": "1 O", "bonds_made": "1 In–O"}, "saddle": {"its_unstable_mode_moves_most": "H", "hydrogen": [{"nearest_O_Å": 1.242, "next_O_Å": 2.7, "between_those_O_Å": 2.9, "nearest_O's_metals": "In at 2.18 Å (5 O), In at 2.19 Å (5 O), In at 2.19 Å (5 O)", "other_H_Å": 0.976, "Bader_charge_e": 0.38}, {"nearest_O_Å": 2.214, "its_metals": "In at 2.27 Å (5 O)", "other_H_Å": 0.976, "Bader_charge_e": -0.43}], "atoms_within_3.5_Å_of_the_moving_H_xyz": "H 0.00 0.00 0.00; H -0.77 0.54 -0.27; O 1.01 -0.58 0.43; In 2.24 1.13 -0.19; In 0.04 -1.26 2.28; O 1.04 2.25 1.09; In 1.26 -2.50 -0.56; O -0.60 -2.71 0.71; In -0.89 2.69 0.42; In -1.90 -2.37 -0.85; O -0.10 -2.44 -2.07; O 2.14 0.89 -2.29; O -2.79 1.85 0.01", "imaginary_wavenumber_cm⁻¹": 711}, "end": {"hydrogen_is": "one H on metal and a hydroxyl", "hydrogen": [{"nearest_O_Å": 0.97, "next_O_Å": 2.71, "between_those_O_Å": 2.74, "nearest_O's_metals": "In at 2.23 Å (5 O), In at 2.28 Å (5 O), In at 2.39 Å (5 O)", "other_H_Å": 2.043, "Bader_charge_e": 0.55}, {"nearest_O_Å": 2.552, "its_metals": "In at 1.97 Å (5 O), In at 1.97 Å (6 O)", "other_H_Å": 2.043, "Bader_charge_e": -0.48}]}, "end_over_the_start_eV": {"r²SCAN": -0.1, "HSE06": -0.18, "DD-PBE0": -0.18, "HISS": -0.17, "HSE06, relaxed": -0.18}, "barrier_eV": {"r²SCAN": 0.35, "HSE06": 0.42, "DD-PBE0": 0.42, "HISS": 0.58, "HSE06, relaxed": 0.42}, "barrier's_range_across_methods": {"eV": 0.23, "percent_of_their_mean": 52}, "zero-point_change_eV": -0.09, "rates": {"100 °C": {"prefactor_THz": 46.0, "log10_of_the_rate_per_second": {"r²SCAN": 8.9, "HSE06": 8.0, "DD-PBE0": 8.0, "HISS": 5.8, "HSE06, relaxed": 8.0}, "range_in_decades": 3.1, "H's_rate_over_D's": 2.6}, "250 °C": {"prefactor_THz": 20.0, "log10_of_the_rate_per_second": {"r²SCAN": 9.9, "HSE06": 9.3, "DD-PBE0": 9.3, "HISS": 7.7, "HSE06, relaxed": 9.3}, "range_in_decades": 2.2, "H's_rate_over_D's": 2.3}, "400 °C": {"prefactor_THz": 13.0, "log10_of_the_rate_per_second": {"r²SCAN": 10.5, "HSE06": 10.0, "DD-PBE0": 9.9, "HISS": 8.8, "HSE06, relaxed": 9.9}, "range_in_decades": 1.7, "H's_rate_over_D's": 2.1}}}, {"hop": "from H₂ to one H on metal and a hydroxyl", "saddles_on_the_way": 1, "H_moves_Å": [0.31, 1.69], "film's_change": {"furthest_move": "In by 0.67 Å", "move_over_0.5_Å": "1 In and 2 O", "bonds_broken": "1 In–O", "bonds_made": "1 In–O"}, "saddle": {"its_unstable_mode_moves_most": "H", "hydrogen": [{"nearest_O_Å": 2.238, "its_metals": "In at 2.07 Å (4 O)", "other_H_Å": 0.984, "Bader_charge_e": -0.4}, {"nearest_O_Å": 1.279, "next_O_Å": 2.61, "between_those_O_Å": 3.45, "nearest_O's_metals": "In at 2.10 Å (5 O), In at 2.22 Å (6 O), In at 2.31 Å (5 O)", "other_H_Å": 0.984, "Bader_charge_e": 0.39}], "atoms_within_3.5_Å_of_the_moving_H_xyz": "H 0.00 0.00 0.00; H -0.21 0.85 0.45; O 0.19 -1.24 -0.24; In -1.71 -1.46 1.06; In 1.56 -1.57 1.32; O -0.75 1.64 -1.89; In -1.89 1.92 -0.11; O -2.72 0.04 0.20; O 1.44 0.20 2.41; O 2.41 1.76 -0.45; O -0.32 -1.89 2.50; In 0.68 -2.17 -2.20; O -0.71 -0.86 -3.15; In 0.93 2.81 -1.69", "imaginary_wavenumber_cm⁻¹": 1000}, "end": {"hydrogen_is": "one H on metal and a hydroxyl", "hydrogen": [{"nearest_O_Å": 2.594, "its_metals": "In at 1.84 Å (4 O)", "other_H_Å": 2.328, "Bader_charge_e": -0.45}, {"nearest_O_Å": 0.978, "next_O_Å": 2.36, "between_those_O_Å": 3.3, "nearest_O's_metals": "In at 2.16 Å (5 O), In at 2.28 Å (6 O), In at 2.44 Å (5 O)", "other_H_Å": 2.328, "Bader_charge_e": 0.6}]}, "end_over_the_start_eV": {"r²SCAN": 0.03, "HSE06": -0.12, "DD-PBE0": -0.11, "HISS": -0.15, "HSE06, relaxed": -0.09}, "barrier_eV": {"r²SCAN": 0.59, "HSE06": 0.56, "DD-PBE0": 0.57, "HISS": 0.64, "HSE06, relaxed": 0.59}, "barrier's_range_across_methods": {"eV": 0.08, "percent_of_their_mean": 13}, "zero-point_change_eV": -0.04, "rates": {"100 °C": {"prefactor_THz": 5.4, "log10_of_the_rate_per_second": {"r²SCAN": 4.8, "HSE06": 5.2, "DD-PBE0": 5.1, "HISS": 4.2, "HSE06, relaxed": 4.8}, "range_in_decades": 1.0, "H's_rate_over_D's": 3.7}, "250 °C": {"prefactor_THz": 2.1, "log10_of_the_rate_per_second": {"r²SCAN": 6.7, "HSE06": 6.9, "DD-PBE0": 6.8, "HISS": 6.2, "HSE06, relaxed": 6.7}, "range_in_decades": 0.7, "H's_rate_over_D's": 2.8}, "400 °C": {"prefactor_THz": 1.2, "log10_of_the_rate_per_second": {"r²SCAN": 7.7, "HSE06": 7.9, "DD-PBE0": 7.8, "HISS": 7.3, "HSE06, relaxed": 7.7}, "range_in_decades": 0.6, "H's_rate_over_D's": 2.3}}}, {"hop": "H₂ moves to another place", "saddles_on_the_way": 2, "H_moves_Å": [4.9, 4.37], "film's_change": {"furthest_move": "O by 0.27 Å"}, "saddle": {"its_unstable_mode_moves_most": "H", "hydrogen": [{"nearest_O_Å": 2.171, "other_H_Å": 0.737, "Bader_charge_e": -0.01}, {"nearest_O_Å": 2.192, "other_H_Å": 0.737, "Bader_charge_e": -0.02}], "atoms_within_3.5_Å_of_the_moving_H_xyz": "H 0.00 0.00 0.00; H -0.40 0.61 0.05; O 0.57 -0.45 -2.07; O -0.33 -2.18 0.53; O -1.19 0.13 2.12; O 0.81 2.41 -0.07; In 1.47 -1.89 -1.00; In -2.29 -1.18 0.54; O -2.46 0.05 -1.18; In 0.43 1.52 2.24; In 0.76 1.68 -2.13; O 1.32 -0.46 2.78; In -1.39 -0.61 -2.79; In -0.40 -1.87 2.78", "imaginary_wavenumber_cm⁻¹": 243}, "end": {"hydrogen_is": "H₂", "hydrogen": [{"nearest_O_Å": 2.185, "other_H_Å": 0.747, "Bader_charge_e": 0.01}, {"nearest_O_Å": 2.211, "other_H_Å": 0.747, "Bader_charge_e": -0.03}]}, "end_over_the_start_eV": {"r²SCAN": 0.09, "HSE06": 0.11, "DD-PBE0": 0.11, "HISS": 0.13}, "barrier_eV": {"r²SCAN": 0.83, "HSE06": 0.88, "DD-PBE0": 0.88, "HISS": 0.98, "HSE06, relaxed": 0.84}, "barrier's_range_across_methods": {"eV": 0.15, "percent_of_their_mean": 17}, "zero-point_change_eV": -0.02, "rates": {"100 °C": {"prefactor_THz": 16.0, "log10_of_the_rate_per_second": {"r²SCAN": 2.0, "HSE06": 1.3, "DD-PBE0": 1.4, "HISS": 0.0, "HSE06, relaxed": 1.9}, "range_in_decades": 2.0, "H's_rate_over_D's": 1.2}, "250 °C": {"prefactor_THz": 16.0, "log10_of_the_rate_per_second": {"r²SCAN": 5.2, "HSE06": 4.7, "DD-PBE0": 4.8, "HISS": 3.8, "HSE06, relaxed": 5.1}, "range_in_decades": 1.5, "H's_rate_over_D's": 1.3}, "400 °C": {"prefactor_THz": 17.0, "log10_of_the_rate_per_second": {"r²SCAN": 7.0, "HSE06": 6.6, "DD-PBE0": 6.7, "HISS": 5.9, "HSE06, relaxed": 6.9}, "range_in_decades": 1.1, "H's_rate_over_D's": 1.3}}, "notes": ["At the end, relaxing in HSE06 led to another structure, with a move of 0.8 Å, so that has no value."]}]}], "note_on_the_runs": "A run of rough relaxations has up to four, with the time of all and the steps of the longest.", "run_times": ["rough r²SCAN relaxations of a search, in our DFT code, 9 runs (182 atoms): 116 to 665 s each on 8 vCPUs (AMD EPYC).", "rough r²SCAN bands, with their saddles and descents, in our DFT code, 26 runs (182 atoms): 227 to 3,120 s each on 8 vCPUs (AMD EPYC).", "r²SCAN saddle search and single point, in our DFT code, 3 runs (182 atoms): 368 to 500 s each on 8 vCPUs (AMD EPYC).", "single points in HSE06, DD-PBE0, HISS, with the search for lower states, in our DFT code, 6 runs (182 atoms): 39 to 72 s each on one H200.", "HSE06 saddle search and single point, in our DFT code, 3 runs (182 atoms): 39 to 58 s each on one H200.", "r²SCAN relaxation and single point, in our DFT code, 3 runs (182 atoms): 288 to 349 s each on 8 vCPUs (AMD EPYC).", "HSE06 relaxation and single point, in our DFT code, 3 runs (182 atoms): 23 to 37 s each on one H200.", "the whole cell's rough r²SCAN force constants, by finite differences, in our DFT code, 4 runs (182 atoms): 245 to 287 s each on one H200."]}